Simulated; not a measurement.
{"material": "Pbam Ca₂SnO₄(010) on R-3m MgAl₂Se₄(0001)", "family": "junctions of semiconductors and insulators", "design": {"substrate": "MgAl2Se4", "film": "Ca2SnO4", "fit": 1}, "method": "One abrupt interface between two stoichiometric slabs in vacuum, at 0 K, with the film strained to the substrate. Indices are on the axes of each space group's standard setting. Each crystal was relaxed beforehand in r²SCAN+rVV10 in VASP. The learned potential PET-MAD ranked its faces and endings, and with D3 chose the arrangement, and but for magnetic metals and some other magnets set the film's thinning and inner displacements and each slab's far face, which DFT holds as they are. r²SCAN+rVV10 in our DFT code (PAW, 480 eV, dipole correction) relaxed up to 6 Å on each side of the interface, and the same atoms of each slab alone, for up to three pairs of endings. The values are those of the pair with the highest work of separation less the cost of its two cuts, which is the potential's less what the bare slabs gain in DFT. Band edges are those of the unstrained bulk crystals in HSE06, plus any spin–orbit shift from r²SCAN in VASP, lined up by the atoms' potentials in each slab's middle, and followed to the interface along any field there.", "check_against_measurements": {"summary": "The valence offsets were compared with published measurements on 103 pairs, whatever face was measured, and the conduction offsets on 40, many of them derived from measured gaps. They were 0.91 and 0.93 eV off (root mean square). Half of the valence offsets were within 0.38 eV, but 19 missed by over 1 eV, and the worst by 3.9 eV. Sorted afterwards, those with a face that is said to be made neutral by a partly filled plane, or with a warning of a field, did no better than predicting no change, and those with a gap of over 6 eV were about 1.2 eV off. The work and the dipole are unchecked. About a fifth of the library was added after this comparison: most of its magnets, ordered alloys and semimetals, every crystal of over 24 atoms, and those with Pr, Nd or a noble gas.", "properties": {"valence offset": {"bar": "missed, with a mean error in a change of 0.92 eV, against a bar of 0.35 and 1.76 for predicting no change", "least_change_taken_as_resolved": "0.95 eV"}, "conduction offset": {"bar": "missed, with a mean error in a change of 0.70 eV, against a bar of 0.35 and 1.42 for predicting no change", "least_change_taken_as_resolved": "0.95 eV"}}}, "known_limit": "Our DFT code often warns that a k-mesh, which is shifted off Γ, lacks the crystal's symmetry. For 107 bulk crystals with that warning, the HSE06 gaps were within 0.1 eV of VASP's. Its effect on the slabs is untested.", "warnings": ["Nothing tests how far the two crystals would react in time, or whether this interface could be grown. Other faces, endings or oxygen contents can give very different values."], "substrate": {"formula": "MgAl2Se4", "space_group": "R-3m", "lattice_lengths_A": [3.874, 3.874, 38.571], "face": "(0001)", "cells_in_the_ending": 1, "outer_planes_before_relaxing": "Se, Al at 1.1 Å", "on_the_relaxed_bare_face": "each element's outermost atom lies at a depth of 0.0 Å for Se, 1.1 Å for Al and 4.8 Å for Mg", "hse06_gap_eV": 1.96, "r2scan_rvv10_gap_without_spin_orbit_coupling_eV": 1.75, "spin_orbit_coupling_included": true, "bare_ionisation_energy_eV": 5.38, "bare_electron_affinity_eV": 3.42}, "film": {"formula": "Ca2SnO4", "space_group": "Pbam", "lattice_lengths_A": [5.748, 9.68, 3.268], "face": "(010)", "cells_in_the_ending": 1, "outer_planes_before_relaxing": "CaO, O at 1.4 Å, Sn at 1.9 Å, O at 2.3 Å", "on_the_relaxed_bare_face": "each element's outermost atom lies at a depth of 0.0 Å for O, 0.3 Å for Ca and 1.7 Å for Sn", "note": "The lattice lengths are the unstrained crystal's, and the bare levels the strained film's.", "hse06_gap_eV": 4.47, "r2scan_rvv10_gap_without_spin_orbit_coupling_eV": 3.46, "spin_orbit_coupling_included": true, "bare_ionisation_energy_eV": 6.13, "bare_electron_affinity_eV": 1.65}, "fit": "2 cells of Ca₂SnO₄(010) on 3 of MgAl₂Se₄(0001), with [101] along [10-10], in 39.0 Å² and 98 atoms; the film is strained by +2.7% and +1.1% in the plane and −1.7% along its normal", "values": {"valence_offset_eV": -0.76, "conduction_offset_eV": 1.75, "work_of_separation_J_per_m2": 0.34, "shortest_distance_across_A": 3.13, "interface_dipole_eV": -0.02, "alignment": "straddling (type I), with the lower conduction edge in MgAl₂Se₄ and the higher valence edge in MgAl₂Se₄"}, "standard_errors": {}, "definitions": {"valence_offset_eV": "The film's valence edge less the substrate's.", "conduction_offset_eV": "The film's conduction edge less the substrate's.", "work_of_separation_J_per_m2": "The energy to part the interface into two relaxed slabs, with the film still strained.", "shortest_distance_across_A": "The shortest distance between an atom of the substrate and one of the film.", "interface_dipole_eV": "How far joining raises the film's levels against the substrate's, from where a common vacuum level puts them."}, "search": ["the learned potential PET-MAD, with D3's dispersion, relaxed 30 placings of 3 pairs of endings, and has a work of separation of 0.44 J/m² for this one", "MgAl₂Se₄ ends, before relaxing and in one cell of its face, in Se, Al at 1.1 Å", "Ca₂SnO₄ ends, before relaxing and in one cell of its face, in CaO, O at 1.4 Å, Sn at 1.9 Å, O at 2.3 Å"], "other_endings": ["in the same DFT with Ca₂SnO₄ ending in O, Sn at 0.5 Å, O at 1.0 Å, CaO at 2.3 Å, which ranks 0.04 J/m² behind: valence offset −1.64 eV, conduction offset +0.87 eV, dipole +0.83 eV and work of separation 0.40 J/m², with a bare ionisation energy of 7.86 eV for Ca₂SnO₄ and Sn–Se nearest across (its joined cell's furthest atom, of O, moved 0.21 Å; less sure, for states deep in a bare slab's gap)", "in the same DFT with Ca₂SnO₄ ending in CaO, CaO at 1.3 Å, O at 2.6 Å, which ranks 0.07 J/m² behind: valence offset −0.85 eV, conduction offset +1.66 eV, dipole −0.13 eV and work of separation 0.36 J/m², with a bare ionisation energy of 6.11 eV for Ca₂SnO₄ and Ca–Se nearest across (its joined cell's furthest atom, of Ca, moved 0.36 Å; less sure, for states deep in a bare slab's gap)"], "bonding": "shortest distance across 3.13 Å (Ca–Se, the film's atom first); contacts within 1.17 times their covalent radii and 0.7 Å of both atoms' shortest: Ca–Se 5.1 per nm² at 3.13–3.29 Å", "structure": {"cell_A": [[0.0, 6.71, 0.0], [-5.811, -3.355, 0.0], [0.0, 0.0, 56.0]], "symbols": "Se Al Se Mg Se Al Se Se Al Se Mg Se Al Se Se Al Se Mg Se Al Se Se Al Se Mg Se Al Se Se Al Se Mg Se Al Se Se Al Se Mg Se Al Se O Ca O Sn O Ca O O Ca O Sn O Ca O O Ca O Sn O Ca O O Ca O Sn O Ca O O Ca O Sn O Ca O O Ca O Sn O Ca O O Ca O Sn O Ca O O Ca O Sn O Ca O", "substrate_atoms": 42, "positions_from_the_learned_potential_A": [[-1.93, 1.1, 6.56], [-3.87, 2.22, 7.62], [-3.87, 2.24, 9.9], [-1.94, 1.12, 11.33], [-1.94, 3.36, 12.77], [-3.87, 0.0, 15.05], [-1.94, 1.12, 16.1], [-1.94, 3.36, 19.42], [-1.94, 1.12, 20.47], [-1.94, 1.12, 22.76], [-3.87, 0.0, 24.19], [-3.89, 2.24, 25.65], [-3.87, 2.27, 27.93], [-3.87, -0.02, 28.91], [-3.87, 4.46, 6.56], [-5.81, -1.13, 7.62], [-5.81, -1.12, 9.9], [-3.87, -2.24, 11.33], [-3.87, -0.0, 12.77], [-0.0, 0.0, 15.05], [-3.87, -2.24, 16.1], [-3.87, -0.0, 19.42], [-3.87, -2.24, 20.47], [-3.87, -2.24, 22.76], [0.0, 0.0, 24.19], [-5.8, -1.13, 25.6], [-0.02, 2.2, 27.87], [-5.81, -3.34, 29.03], [-5.81, 1.1, 6.56], [-1.93, 5.58, 7.62], [-1.94, 5.59, 9.9], [0.0, 4.47, 11.33], [-0.0, -0.0, 12.77], [-1.94, 3.36, 15.05], [-5.81, 1.12, 16.1], [-0.0, -0.0, 19.42], [0.0, 4.47, 20.47], [-5.81, 1.12, 22.76], [-1.94, 3.36, 24.19], [-1.93, 5.59, 25.64], [-1.88, 5.58, 27.92], [-1.91, 3.34, 28.96], [-4.83, -1.75, 49.44], [-2.72, 4.65, 49.19], [-4.58, 1.18, 48.17], [-5.37, -0.81, 47.74], [-3.28, -1.08, 47.15], [-5.14, 2.15, 45.93], [-5.76, -0.13, 45.88], [-4.31, 4.06, 44.81], [-3.69, -0.36, 44.7], [-4.71, 1.42, 43.44], [-1.01, 5.06, 42.97], [-3.11, -1.37, 42.49], [-4.13, 0.41, 41.23], [-0.61, 4.39, 41.11], [-4.97, -1.49, 40.07], [-2.67, 4.61, 39.95], [-4.56, 1.15, 38.69], [-5.36, -0.82, 38.21], [-3.26, -1.1, 37.73], [-5.14, 2.16, 36.45], [-5.76, -0.14, 36.37], [-4.31, 4.07, 35.3], [-3.68, -0.37, 35.24], [-4.73, 1.45, 34.03], [-1.01, 5.07, 33.43], [-3.13, -1.33, 33.0], [-4.16, 0.45, 31.97], [-0.47, 4.15, 31.73], [-1.93, -0.07, 49.44], [-5.62, 2.98, 49.19], [-1.68, 2.86, 48.17], [-2.46, 0.86, 47.74], [-0.37, 0.6, 47.15], [-2.23, 3.82, 45.93], [-2.86, 1.55, 45.88], [-1.4, 5.73, 44.81], [-0.79, 1.31, 44.7], [-1.81, 3.09, 43.44], [-3.91, 3.38, 42.97], [-0.2, 0.31, 42.49], [-1.22, 2.09, 41.23], [-3.52, 2.71, 41.11], [-2.06, 0.19, 40.07], [-5.58, 2.93, 39.95], [-1.66, 2.83, 38.69], [-2.46, 0.86, 38.21], [-0.35, 0.58, 37.73], [-2.24, 3.83, 36.45], [-2.85, 1.54, 36.36], [-1.4, 5.75, 35.3], [-0.78, 1.32, 35.23], [-1.83, 3.12, 34.01], [-3.92, 3.39, 33.43], [-0.23, 0.36, 33.0], [-1.26, 2.15, 31.94], [-3.4, 2.46, 31.72]], "relaxed_positions_A": [[-1.93, 1.1, 6.56], [-3.87, 2.22, 7.62], [-3.87, 2.24, 9.9], [-1.94, 1.12, 11.33], [-1.94, 3.36, 12.77], [-3.87, 0.0, 15.05], [-1.94, 1.12, 16.1], [-1.94, 3.36, 19.42], [-1.94, 1.12, 20.47], [-1.94, 1.12, 22.76], [-3.87, 0.0, 24.19], [-3.88, 2.24, 25.65], [-3.86, 2.26, 27.94], [-3.87, -0.03, 28.91], [-3.87, 4.46, 6.56], [-5.81, -1.13, 7.62], [-5.81, -1.12, 9.9], [-3.87, -2.24, 11.33], [-3.87, 0.0, 12.77], [0.0, 0.0, 15.05], [-3.87, -2.24, 16.1], [-3.87, 0.0, 19.42], [-3.87, -2.24, 20.47], [-3.87, -2.24, 22.76], [0.0, 0.0, 24.19], [-5.81, -1.12, 25.6], [-0.02, 2.2, 27.87], [-5.81, -3.34, 29.02], [-5.81, 1.1, 6.56], [-1.93, 5.58, 7.62], [-1.94, 5.59, 9.9], [0.0, 4.47, 11.33], [0.0, 0.0, 12.77], [-1.94, 3.36, 15.05], [-5.81, 1.12, 16.1], [0.0, 0.0, 19.42], [0.0, 4.47, 20.47], [-5.81, 1.12, 22.76], [-1.94, 3.36, 24.19], [-1.93, 5.59, 25.64], [-1.88, 5.58, 27.92], [-1.91, 3.34, 28.96], [-4.84, -1.74, 49.44], [-2.72, 4.66, 49.19], [-4.59, 1.19, 48.17], [-5.38, -0.81, 47.74], [-3.29, -1.07, 47.15], [-5.14, 2.15, 45.93], [-5.77, -0.12, 45.88], [-4.31, 4.06, 44.81], [-3.7, -0.36, 44.7], [-4.72, 1.42, 43.44], [-1.01, 5.06, 42.97], [-3.11, -1.36, 42.49], [-4.13, 0.42, 41.23], [-0.62, 4.39, 41.11], [-4.97, -1.48, 40.07], [-2.68, 4.61, 39.95], [-4.57, 1.16, 38.69], [-5.37, -0.81, 38.21], [-3.26, -1.09, 37.73], [-5.15, 2.17, 36.44], [-5.76, -0.13, 36.36], [-4.31, 4.08, 35.29], [-3.69, -0.36, 35.25], [-4.74, 1.45, 34.02], [-1.01, 5.07, 33.42], [-3.13, -1.33, 32.99], [-4.16, 0.46, 31.99], [-0.47, 4.15, 31.72], [-1.93, -0.06, 49.44], [-5.63, 2.98, 49.19], [-1.68, 2.87, 48.17], [-2.47, 0.87, 47.74], [-0.38, 0.61, 47.15], [-2.24, 3.83, 45.93], [-2.86, 1.55, 45.88], [-1.41, 5.74, 44.81], [-0.79, 1.32, 44.7], [-1.81, 3.1, 43.44], [-3.92, 3.39, 42.97], [-0.21, 0.32, 42.49], [-1.23, 2.1, 41.23], [-3.52, 2.72, 41.11], [-2.07, 0.2, 40.07], [-5.58, 2.94, 39.95], [-1.66, 2.83, 38.69], [-2.46, 0.87, 38.21], [-0.36, 0.58, 37.73], [-2.24, 3.84, 36.45], [-2.85, 1.55, 36.36], [-1.41, 5.75, 35.29], [-0.79, 1.32, 35.24], [-1.83, 3.12, 34.0], [-3.92, 3.39, 33.42], [-0.23, 0.36, 32.99], [-1.27, 2.15, 31.95], [-3.4, 2.47, 31.71]], "largest_force_eV_per_A": 0.038}, "run_times": ["structure search with the learned potential PET-MAD and D3 (98 atoms): 156 s on 16 vCPUs (AMD EPYC).", "r²SCAN+rVV10 potentials and edges of a bulk crystal in our DFT code, 2 runs (7 to 14 atoms): 10 to 17 s each on 16 vCPUs (AMD EPYC, Intel Xeon).", "HSE06 band edges of a bulk crystal in our DFT code, 2 runs (7 to 14 atoms): 10 to 13 s each on 16 vCPUs (AMD EPYC).", "r²SCAN+rVV10 relaxation of a slab in our DFT code, 7 runs (42 to 98 atoms): 72 to 577 s each on 16 vCPUs (Intel Xeon).", "r²SCAN+rVV10 single point of a slab in our DFT code, 7 runs (42 to 98 atoms): 31 to 260 s each on 16 vCPUs (Intel Xeon)."]}